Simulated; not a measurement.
{"material": "Fm-3m Pt(100) on P4/nmm NdSF(001)", "family": "metals on semiconductors and insulators", "design": {"substrate": "NdSF", "film": "Pt", "fit": 1}, "method": "One abrupt interface between two stoichiometric slabs in vacuum, at 0 K, with the film strained to the substrate. Indices are on the axes of each space group's standard setting. Each crystal was relaxed beforehand in r²SCAN+rVV10 in VASP. The learned potential PET-MAD ranked its faces and endings, and with D3 chose the arrangement, and but for magnetic metals and some other magnets set the film's thinning and inner displacements and each slab's far face, which DFT holds as they are. r²SCAN+rVV10 in our DFT code (PAW, 480 eV, dipole correction) relaxed up to 6 Å on each side of the interface, and the same atoms of each slab alone, for up to three pairs of endings. The values are those of the pair with the highest work of separation less the cost of its two cuts, which is the potential's less what the bare slabs gain in DFT. Band edges are those of the unstrained bulk crystals in HSE06, plus any spin–orbit shift from r²SCAN in VASP, lined up by the atoms' potentials in each slab's middle, and followed to the interface along any field there.", "check_against_measurements": {"summary": "The barriers were compared with published measurements on 249 pairs, whatever face was measured and with a pair's two barriers related by its measured gap, and were 0.45 eV off for electrons and 0.53 for holes (root mean square), with the largest misses on wide gaps. Their differences between two substrates under one metal beat predicting none, though for electrons only narrowly without the gaps of over 5 eV, but those between two metals on one substrate didn't: they were 0.44 eV off against 0.38, though 70% of those measured at 0.2 eV or more had the right sign. The works were compared with those of 62 pairs, mostly from liquid drops on ceramics or glass and then raised by 28% (the median by which the solid metals' calculated surface energies exceed their liquids' measured surface tensions), and were 0.76 J/m² too high on average, most of all on nitrides, SiC and diamond, and their differences were worse than predicting none (1.04 against 0.54 J/m²). The dipole is unchecked. Where two metals' barriers were calculated to differ by 0.65 eV or more, the measured difference was typically a third of that, so a ranking of metals is the calculation's, and may not hold in real contacts. The 25 electron barriers that were calculated at 0.6 eV or less, with 1.5 eV or more for holes, were 0.5 eV too low on average. About a fifth of the library was added after this comparison: most of its magnets, ordered alloys and semimetals, every crystal of over 24 atoms, and those with Pr, Nd or a noble gas. Eleven electron barriers with those metals, seven of them Cr's, were then 0.77 eV off, or 0.43 without Cr on BN, which was 2.2 eV too low. Three more were stopped unfinished.", "properties": {"electron barrier": {"bar": "missed, with an error in a change of substrate of 0.63 eV, against a bar of 0.40 and 1.31 for predicting no change", "least_change_taken_as_resolved": "0.65 eV"}, "hole barrier": {"bar": "missed, with an error in a change of substrate of 0.80 eV, against a bar of 0.40 and 1.71 for predicting no change", "least_change_taken_as_resolved": "0.8 eV"}}, "failed": {"a barrier's change between two metals on one substrate": "an error of 0.44 eV, against a bar of 0.40 and 0.38 for predicting no change", "work of separation": "an error in a change of 1.04 J/m², against a bar of 0.45 and 0.54 for predicting no change"}}, "known_limit": "Against measurements of liquid metals on crystals with a gap, this method's works of separation did worse than predicting no change. They are those of ideal, clean faces, and can be many times the measured ones, above all on diamond, SiC and nitrides.", "warnings": ["The 4f electrons of Nd are held in the core, as for a trivalent atom, by pslibrary's PAW files with an added f projector that was set by agreement with VASP.", "In real NdSF, 4f levels can lie inside this gap, which may then be narrower, and neither code has them.", "Nothing tests how far the two crystals would react in time, or whether this interface could be grown. Other faces, endings or oxygen contents can give very different values."], "caution": "Some of these results are doubtful; see the notes after them.", "substrate": {"formula": "NdSF", "space_group": "P4/nmm", "lattice_lengths_A": [3.932, 3.932, 6.899], "face": "(001)", "cells_in_the_ending": 1, "outer_planes_before_relaxing": "S, Nd at 0.9 Å, F₂ at 2.4 Å", "on_the_relaxed_bare_face": "each element's outermost atom lies at a depth of 0.0 Å for S, 0.9 Å for Nd and 2.5 Å for F", "hse06_gap_eV": 2.05, "r2scan_rvv10_gap_without_spin_orbit_coupling_eV": 1.61, "spin_orbit_coupling_included": true, "bare_ionisation_energy_eV": 6.93, "bare_electron_affinity_eV": 4.87}, "film": {"formula": "Pt", "space_group": "Fm-3m", "lattice_lengths_A": [3.935, 3.935, 3.935], "face": "(100)", "cells_in_the_ending": 1, "outer_planes_before_relaxing": "Pt, Pt at 2.0 Å", "note": "The lattice lengths are the unstrained crystal's, and the bare levels the strained film's.", "bare_work_function_eV": 5.8}, "fit": "2 cells of Pt(100) on 1 of NdSF(001), with [010] along [100], in 15.5 Å² and 30 atoms; the film is strained by −0.1% and −0.1% in the plane and +0.2% along its normal", "values": {"electron_barrier_eV": -0.03, "hole_barrier_eV": 2.08, "work_of_separation_J_per_m2": 2.28, "shortest_distance_across_A": 2.39, "interface_dipole_eV": 0.95}, "standard_errors": {"electron_barrier_eV": 0.2, "hole_barrier_eV": 0.2, "interface_dipole_eV": 0.2}, "definitions": {"electron_barrier_eV": "The substrate's conduction edge less the Fermi level.", "hole_barrier_eV": "The Fermi level less the substrate's valence edge.", "work_of_separation_J_per_m2": "The energy to part the interface into two relaxed slabs, with the film still strained.", "shortest_distance_across_A": "The shortest distance between an atom of the substrate and one of the film.", "interface_dipole_eV": "How far joining raises the film's levels against the substrate's, from where a common vacuum level puts them.", "standard_errors": "Rough allowances for tied endings, a field in a slab, charge in r²SCAN's bands or a semimetal's gap on the k-mesh. They aren't statistical, and leave out the method's own error."}, "search": ["the learned potential PET-MAD, with D3's dispersion, relaxed 32 placings, and has a work of separation of 2.07 J/m² for this one", "NdSF ends, before relaxing and in one cell of its face, in S, Nd at 0.9 Å, F₂ at 2.4 Å", "the potential has no spin, and was given La in place of Nd"], "other_endings": [], "bonding": "shortest distance across 2.39 Å (Pt–S, the film's atom first); contacts within 1.17 times their covalent radii and 0.7 Å of both atoms' shortest: Pt–S 12.9 per nm² at 2.39 Å, Pt–Nd 12.9 per nm² at 3.09 Å", "structure": {"cell_A": [[3.932, 0.0, 0.0], [0.0, 3.932, 0.0], [0.0, 0.0, 44.8]], "symbols": "S Nd F F Nd S S Nd F F Nd S S Nd F F Nd S Pt Pt Pt Pt Pt Pt Pt Pt Pt Pt Pt Pt", "substrate_atoms": 18, "positions_from_the_learned_potential_A": [[1.97, 3.93, 6.96], [0.01, 1.96, 7.91], [0.01, 3.93, 9.57], [1.97, 1.96, 9.57], [1.97, 3.93, 11.21], [0.0, 1.97, 12.11], [1.97, 0.0, 14.16], [0.0, 1.97, 15.01], [0.0, 0.0, 16.58], [1.97, 1.97, 16.58], [1.97, 0.0, 18.15], [0.0, 1.97, 19.0], [1.97, 0.0, 21.06], [0.0, 1.96, 21.93], [0.01, 3.92, 23.6], [1.97, 1.96, 23.6], [1.97, 3.92, 25.2], [0.01, 1.96, 26.15], [2.97, 0.98, 37.84], [2.97, 2.94, 35.93], [2.97, 0.98, 33.97], [2.97, 2.94, 32.0], [2.95, 0.96, 30.03], [2.93, 2.98, 28.04], [1.0, 2.94, 37.84], [1.0, 0.98, 35.93], [1.0, 2.94, 33.97], [0.99, 0.98, 32.0], [1.01, 2.96, 30.03], [1.03, 0.95, 28.03]], "relaxed_positions_A": [[1.97, 3.93, 6.96], [0.01, 1.96, 7.91], [0.01, 3.93, 9.57], [1.97, 1.96, 9.57], [1.97, 3.93, 11.21], [0.0, 1.97, 12.11], [1.97, 0.0, 14.16], [0.0, 1.97, 15.01], [0.0, 0.0, 16.58], [1.97, 1.97, 16.58], [1.97, 0.0, 18.15], [0.0, 1.97, 19.0], [1.97, 0.0, 21.06], [-0.0, 1.97, 21.91], [-0.0, 3.93, 23.49], [1.97, 1.97, 23.49], [1.97, 3.93, 25.06], [-0.0, 1.97, 25.95], [2.95, 0.98, 37.62], [2.95, 2.95, 35.7], [2.95, 0.98, 33.74], [2.95, 2.95, 31.8], [2.94, 0.98, 29.85], [2.91, 2.99, 27.85], [0.98, 2.95, 37.62], [0.98, 0.98, 35.7], [0.98, 2.95, 33.74], [0.98, 0.98, 31.8], [0.99, 2.95, 29.85], [1.02, 0.94, 27.85]], "largest_force_eV_per_A": 0.074}, "notes_on_the_results": {"warnings": ["The Fermi level has reached r²SCAN's own conduction band, whose carriers hold it back, so the barriers are less sure. The edges are read just behind the relaxed atoms.", "A negative barrier's size isn't reliable, since the edges were corrected after the charge had settled, and the k-mesh misses the band's extremum. It means that there is little or no barrier, and that the other is about the gap."]}, "run_times": ["structure search with the learned potential PET-MAD and D3 (30 atoms): 67 s on 16 vCPUs (Intel Xeon).", "r²SCAN+rVV10 potentials and edges of a bulk crystal in our DFT code (6 atoms): 4 s on 16 vCPUs (AMD EPYC).", "HSE06 band edges of a bulk crystal in our DFT code (6 atoms): 16 s on 16 vCPUs (AMD EPYC).", "r²SCAN+rVV10 relaxation of a slab in our DFT code, 3 runs (12 to 30 atoms): 21 to 307 s each on 16 vCPUs (AMD EPYC, Intel Xeon).", "r²SCAN+rVV10 single point of a slab in our DFT code, 3 runs (12 to 30 atoms): 12 to 103 s each on 16 vCPUs (AMD EPYC, Intel Xeon)."]}